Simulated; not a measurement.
{"material": "Pmn2₁ Ag₃PS₄(100) on P-3m1 Li₂CeN₂(0001)", "family": "junctions of semiconductors and insulators", "design": {"substrate": "Li2CeN2", "film": "Ag3PS4", "fit": 1}, "method": "One abrupt interface between two stoichiometric slabs in vacuum, at 0 K, with the film strained to the substrate. Indices are on the axes of each space group's standard setting. Each crystal was relaxed beforehand in r²SCAN+rVV10 in VASP. The learned potential PET-MAD ranked its faces and endings, and with D3 chose the arrangement, and but for magnetic metals and some other magnets set the film's thinning and inner displacements and each slab's far face, which DFT holds as they are. r²SCAN+rVV10 in our DFT code (PAW, 480 eV, dipole correction) relaxed up to 6 Å on each side of the interface, and the same atoms of each slab alone, for up to three pairs of endings. The values are those of the pair with the highest work of separation less the cost of its two cuts, which is the potential's less what the bare slabs gain in DFT. Band edges are those of the unstrained bulk crystals in HSE06, plus any spin–orbit shift from r²SCAN in VASP, lined up by the atoms' potentials in each slab's middle, and followed to the interface along any field there.", "check_against_measurements": {"summary": "The valence offsets were compared with published measurements on 103 pairs, whatever face was measured, and the conduction offsets on 40, many of them derived from measured gaps. They were 0.91 and 0.93 eV off (root mean square). Half of the valence offsets were within 0.38 eV, but 19 missed by over 1 eV, and the worst by 3.9 eV. Sorted afterwards, those with a face that is said to be made neutral by a partly filled plane, or with a warning of a field, did no better than predicting no change, and those with a gap of over 6 eV were about 1.2 eV off. The work and the dipole are unchecked. About a fifth of the library was added after this comparison: most of its magnets, ordered alloys and semimetals, every crystal of over 24 atoms, and those with Pr, Nd or a noble gas.", "properties": {"valence offset": {"bar": "missed, with a mean error in a change of 0.92 eV, against a bar of 0.35 and 1.76 for predicting no change", "least_change_taken_as_resolved": "0.95 eV"}, "conduction offset": {"bar": "missed, with a mean error in a change of 0.70 eV, against a bar of 0.35 and 1.42 for predicting no change", "least_change_taken_as_resolved": "0.95 eV"}}}, "warnings": ["Nothing tests how far the two crystals would react in time, or whether this interface could be grown. Other faces, endings or oxygen contents can give very different values."], "caution": "Some of these results are doubtful; see the notes after them.", "substrate": {"formula": "Li2CeN2", "space_group": "P-3m1", "lattice_lengths_A": [3.569, 3.569, 5.428], "face": "(0001)", "cells_in_the_ending": 1, "outer_planes_before_relaxing": "Li, N at 0.9 Å, Ce at 2.1 Å", "on_the_relaxed_bare_face": "each element's outermost atom lies at a depth of 0.0 Å for Li, 0.9 Å for N and 2.1 Å for Ce", "hse06_gap_eV": 2.68, "r2scan_rvv10_gap_without_spin_orbit_coupling_eV": 1.44, "spin_orbit_coupling_included": true, "bare_ionisation_energy_eV": 3.29, "bare_electron_affinity_eV": 0.61}, "film": {"formula": "Ag3PS4", "space_group": "Pmn2_1", "lattice_lengths_A": [7.557, 6.855, 6.489], "face": "(100)", "cells_in_the_ending": 1, "outer_planes_before_relaxing": "AgS, AgPS₂ at 1.7 Å", "on_the_relaxed_bare_face": "each element's outermost atom lies at a depth of 0.0 Å for S, 0.6 Å for Ag and 1.6 Å for P", "note": "The lattice lengths are the unstrained crystal's, and the bare levels the strained film's.", "hse06_gap_eV": 2.3, "r2scan_rvv10_gap_without_spin_orbit_coupling_eV": 1.55, "spin_orbit_coupling_included": true, "bare_ionisation_energy_eV": 6.17, "bare_electron_affinity_eV": 3.87}, "fit": "1 cell of Ag₃PS₄(100) on 4 of Li₂CeN₂(0001), with [001] along [1-100], in 44.1 Å² and 148 atoms; the film is strained by +4.1% and −4.7% in the plane and −0.4% along its normal", "values": {"valence_offset_eV": -1.23, "conduction_offset_eV": -1.61, "work_of_separation_J_per_m2": 0.76, "shortest_distance_across_A": 2.13, "interface_dipole_eV": 1.65, "alignment": "staggered (type II), with the lower conduction edge in Ag₃PS₄ and the higher valence edge in Li₂CeN₂"}, "standard_errors": {}, "definitions": {"valence_offset_eV": "The film's valence edge less the substrate's.", "conduction_offset_eV": "The film's conduction edge less the substrate's.", "work_of_separation_J_per_m2": "The energy to part the interface into two relaxed slabs, with the film still strained.", "shortest_distance_across_A": "The shortest distance between an atom of the substrate and one of the film.", "interface_dipole_eV": "How far joining raises the film's levels against the substrate's, from where a common vacuum level puts them."}, "search": ["the learned potential PET-MAD, with D3's dispersion, relaxed 32 placings, and has a work of separation of 1.17 J/m² for this one", "Li₂CeN₂ ends, before relaxing and in one cell of its face, in Li, N at 0.9 Å, Ce at 2.1 Å", "Ag₃PS₄ ends, before relaxing and in one cell of its face, in AgS, AgPS₂ at 1.7 Å"], "other_endings": [], "bonding": "shortest distance across 2.13 Å (Ag–N, the film's atom first); contacts within 1.17 times their covalent radii and 0.7 Å of both atoms' shortest: Ag–N 2.3 per nm² at 2.13 Å, S–Li 4.5 per nm² at 2.46–2.66 Å, Ag–Li 6.8 per nm² at 2.60–2.74 Å", "structure": {"cell_A": [[0.0, 6.182, 0.0], [-7.139, 0.0, 0.0], [0.0, 0.0, 64.0]], "symbols": "Li N Ce N Li Li N Ce N Li Li N Ce N Li Li N Ce N Li Li N Ce N Li Li N Ce N Li Li N Ce N Li Li N Ce N Li Li N Ce N Li Li N Ce N Li Li N Ce N Li Li N Ce N Li Li N Ce N Li Li N Ce N Li Li N Ce N Li Li N Ce N Li Li N Ce N Li Li N Ce N Li Li N Ce N Li Li N Ce N Li Ag S Ag P S S S Ag Ag S Ag P S S S Ag Ag S Ag P S S S Ag Ag S Ag P S S S Ag Ag S Ag P S S S Ag Ag S Ag P S S S Ag", "substrate_atoms": 100, "positions_from_the_learned_potential_A": [[-1.78, 1.03, 7.55], [-3.57, 2.06, 8.41], [-3.56, 0.0, 9.66], [-1.78, 1.03, 10.88], [-3.57, 2.06, 11.8], [-1.78, 1.03, 12.88], [-3.57, 2.06, 13.79], [-3.57, -0.0, 15.03], [-1.78, 1.03, 16.26], [-3.57, 2.06, 17.17], [-1.78, 1.03, 18.31], [-3.57, 2.06, 19.22], [-3.57, -0.0, 20.45], [-1.78, 1.03, 21.69], [-3.57, 2.06, 22.6], [-1.78, 1.03, 23.74], [-3.57, 2.06, 24.65], [-3.57, -0.0, 25.88], [-1.78, 1.03, 27.12], [-3.57, 2.06, 28.03], [-1.74, 1.07, 29.13], [-3.55, 2.09, 29.99], [-3.57, 0.01, 31.12], [-1.85, 0.96, 32.38], [-3.66, 1.94, 33.53], [-3.56, 4.12, 7.55], [-5.35, 5.15, 8.41], [-5.35, 3.1, 9.66], [-3.57, 4.12, 10.88], [-5.35, 5.15, 11.8], [-3.57, 4.12, 12.88], [-5.35, 5.15, 13.79], [-5.35, 3.09, 15.03], [-3.57, 4.12, 16.26], [-5.35, 5.15, 17.17], [-3.57, 4.12, 18.31], [-5.35, 5.15, 19.22], [-5.35, 3.09, 20.45], [-3.57, 4.12, 21.69], [-5.35, 5.15, 22.6], [-3.57, 4.12, 23.74], [-5.35, 5.15, 24.65], [-5.35, 3.09, 25.88], [-3.57, 4.12, 27.12], [-5.35, 5.15, 28.03], [-3.53, 4.07, 29.12], [-5.39, 5.16, 30.0], [-5.34, 3.1, 31.23], [-3.61, 4.19, 32.33], [-5.03, 5.27, 33.47], [-5.35, 1.03, 7.55], [-7.14, 2.06, 8.41], [-7.13, 0.0, 9.66], [-5.35, 1.03, 10.88], [-0.0, 2.06, 11.8], [-5.35, 1.03, 12.88], [-0.0, 2.06, 13.79], [0.0, 0.0, 15.03], [-5.35, 1.03, 16.26], [-0.0, 2.06, 17.17], [-5.35, 1.03, 18.31], [-0.0, 2.06, 19.22], [0.0, 0.0, 20.45], [-5.35, 1.03, 21.69], [-0.0, 2.06, 22.6], [-5.35, 1.03, 23.74], [-0.0, 2.06, 24.65], [0.0, 0.0, 25.88], [-5.35, 1.03, 27.12], [-0.0, 2.06, 28.03], [-5.41, 1.03, 29.12], [-0.02, 2.06, 30.04], [-0.01, 6.18, 31.33], [-5.33, 1.01, 32.41], [-6.85, 1.97, 33.57], [-7.13, 4.12, 7.55], [-1.78, 5.15, 8.41], [-1.78, 3.1, 9.66], [-7.13, 4.12, 10.88], [-1.78, 5.15, 11.8], [-0.0, 4.12, 12.88], [-1.78, 5.15, 13.79], [-1.78, 3.09, 15.03], [-0.0, 4.12, 16.26], [-1.78, 5.15, 17.17], [-0.0, 4.12, 18.31], [-1.78, 5.15, 19.22], [-1.78, 3.09, 20.45], [-0.0, 4.12, 21.69], [-1.78, 5.15, 22.6], [-0.0, 4.12, 23.74], [-1.78, 5.15, 24.65], [-1.78, 3.09, 25.88], [-0.0, 4.12, 27.12], [-1.78, 5.15, 28.03], [-0.03, 4.13, 29.14], [-1.75, 5.12, 30.02], [-1.79, 3.09, 31.35], [-7.06, 4.07, 32.47], [-2.33, 5.32, 33.6], [-3.11, 0.09, 55.84], [-0.86, 5.89, 56.45], [-5.01, 3.35, 54.13], [-7.1, 0.62, 54.88], [-5.18, 5.94, 54.71], [-7.1, 2.63, 55.15], [-0.91, 0.12, 53.09], [-3.46, 0.84, 53.11], [-0.44, 3.81, 52.79], [-3.06, 3.28, 52.64], [-6.69, 0.36, 50.97], [-4.16, 3.85, 50.97], [-6.0, 2.94, 50.97], [-4.27, 5.89, 50.97], [-3.06, 3.27, 49.32], [-0.54, 3.95, 49.4], [-3.49, 0.86, 48.78], [-0.96, 0.19, 48.87], [-4.46, 3.45, 47.21], [-7.01, 0.76, 47.21], [-5.16, 6.02, 47.21], [-6.91, 2.8, 47.21], [-0.96, 0.19, 45.55], [-3.49, 0.86, 45.64], [-0.53, 3.95, 45.02], [-3.06, 3.27, 45.1], [-6.69, 0.36, 43.45], [-4.16, 3.85, 43.44], [-6.0, 2.94, 43.44], [-4.27, 5.89, 43.45], [-3.06, 3.27, 41.79], [-0.54, 3.95, 41.87], [-3.49, 0.86, 41.25], [-0.96, 0.19, 41.34], [-4.9, 3.63, 40.13], [-7.07, 0.76, 39.66], [-5.16, 6.16, 39.59], [-0.03, 2.8, 39.57], [-0.88, 0.07, 37.93], [-3.34, 0.91, 38.07], [-0.13, 3.85, 37.27], [-3.19, 3.47, 38.17], [-6.03, 0.29, 36.45], [-3.62, 3.69, 36.23], [-5.43, 2.77, 35.68], [-3.76, 5.69, 35.66], [-2.09, 2.84, 35.19], [-0.09, 4.53, 34.59]], "relaxed_positions_A": [[-1.78, 1.03, 7.55], [-3.57, 2.06, 8.41], [-3.56, 0.0, 9.66], [-1.78, 1.03, 10.88], [-3.57, 2.06, 11.8], [-1.78, 1.03, 12.88], [-3.57, 2.06, 13.79], [-3.57, 0.0, 15.03], [-1.78, 1.03, 16.26], [-3.57, 2.06, 17.17], [-1.78, 1.03, 18.31], [-3.57, 2.06, 19.22], [-3.57, 0.0, 20.45], [-1.78, 1.03, 21.69], [-3.57, 2.06, 22.6], [-1.78, 1.03, 23.74], [-3.57, 2.06, 24.65], [-3.57, 0.0, 25.88], [-1.78, 1.03, 27.12], [-3.57, 2.06, 28.03], [-1.72, 1.08, 29.16], [-3.53, 2.11, 30.04], [-3.56, 0.02, 31.16], [-1.83, 1.02, 32.48], [-3.61, 2.0, 33.46], [-3.56, 4.12, 7.55], [-5.35, 5.15, 8.41], [-5.35, 3.1, 9.66], [-3.57, 4.12, 10.88], [-5.35, 5.15, 11.8], [-3.57, 4.12, 12.88], [-5.35, 5.15, 13.79], [-5.35, 3.09, 15.03], [-3.57, 4.12, 16.26], [-5.35, 5.15, 17.17], [-3.57, 4.12, 18.31], [-5.35, 5.15, 19.22], [-5.35, 3.09, 20.45], [-3.57, 4.12, 21.69], [-5.35, 5.15, 22.6], [-3.57, 4.12, 23.74], [-5.35, 5.15, 24.65], [-5.35, 3.09, 25.88], [-3.57, 4.12, 27.12], [-5.35, 5.15, 28.03], [-3.51, 4.08, 29.14], [-5.39, 5.17, 30.04], [-5.31, 3.11, 31.25], [-3.57, 4.2, 32.41], [-5.13, 5.21, 33.44], [-5.35, 1.03, 7.55], [-7.14, 2.06, 8.41], [-7.13, 0.0, 9.66], [-5.35, 1.03, 10.88], [-0.0, 2.06, 11.8], [-5.35, 1.03, 12.88], [0.0, 2.06, 13.79], [0.0, 0.0, 15.03], [-5.35, 1.03, 16.26], [0.0, 2.06, 17.17], [-5.35, 1.03, 18.31], [0.0, 2.06, 19.22], [0.0, 0.0, 20.45], [-5.35, 1.03, 21.69], [0.0, 2.06, 22.6], [-5.35, 1.03, 23.74], [0.0, 2.06, 24.65], [0.0, 0.0, 25.88], [-5.35, 1.03, 27.12], [0.0, 2.06, 28.03], [-5.42, 1.02, 29.14], [-0.01, 2.06, 30.09], [0.0, 6.19, 31.37], [-5.31, 1.02, 32.49], [-6.8, 1.97, 33.54], [-7.13, 4.12, 7.55], [-1.78, 5.15, 8.41], [-1.78, 3.1, 9.66], [-7.13, 4.12, 10.88], [-1.78, 5.15, 11.8], [0.0, 4.12, 12.88], [-1.78, 5.15, 13.79], [-1.78, 3.09, 15.03], [0.0, 4.12, 16.26], [-1.78, 5.15, 17.17], [0.0, 4.12, 18.31], [-1.78, 5.15, 19.22], [-1.78, 3.09, 20.45], [0.0, 4.12, 21.69], [-1.78, 5.15, 22.6], [0.0, 4.12, 23.74], [-1.78, 5.15, 24.65], [-1.78, 3.09, 25.88], [0.0, 4.12, 27.12], [-1.78, 5.15, 28.03], [-0.02, 4.15, 29.17], [-1.74, 5.13, 30.07], [-1.77, 3.11, 31.38], [-6.95, 4.09, 32.62], [-2.36, 5.46, 33.62], [-3.14, 0.06, 56.04], [-0.89, 5.87, 56.65], [-5.04, 3.32, 54.33], [-7.12, 0.59, 55.08], [-5.21, 5.92, 54.91], [-7.13, 2.61, 55.35], [-0.94, 0.1, 53.29], [-3.49, 0.81, 53.31], [-0.47, 3.78, 52.99], [-3.09, 3.26, 52.84], [-6.72, 0.34, 51.17], [-4.19, 3.83, 51.17], [-6.02, 2.92, 51.17], [-4.3, 5.87, 51.17], [-3.09, 3.24, 49.52], [-0.56, 3.92, 49.6], [-3.51, 0.83, 48.98], [-0.99, 0.16, 49.07], [-4.48, 3.43, 47.41], [-7.04, 0.73, 47.41], [-5.19, 5.99, 47.41], [-6.94, 2.77, 47.41], [-0.99, 0.16, 45.75], [-3.51, 0.84, 45.83], [-0.56, 3.92, 45.22], [-3.09, 3.25, 45.29], [-6.72, 0.34, 43.64], [-4.19, 3.83, 43.64], [-6.02, 2.92, 43.64], [-4.3, 5.87, 43.64], [-3.09, 3.24, 41.99], [-0.56, 3.92, 42.07], [-3.51, 0.83, 41.45], [-0.99, 0.16, 41.54], [-4.92, 3.62, 40.25], [-7.08, 0.73, 39.84], [-5.17, 6.15, 39.8], [-0.06, 2.77, 39.78], [-0.9, 0.04, 38.13], [-3.39, 0.82, 38.08], [-0.29, 3.82, 37.43], [-3.21, 3.38, 38.38], [-6.08, 0.17, 36.56], [-3.73, 3.58, 36.43], [-5.59, 2.72, 36.01], [-3.82, 5.58, 35.84], [-2.24, 2.68, 35.38], [-0.28, 4.34, 34.68]], "largest_force_eV_per_A": 0.038}, "notes_on_the_results": {"warnings": ["The joined cell has rearranged, moving an atom of S in Ag₃PS₄ by 1.4 Å, and another search could end elsewhere.", "In the joined cell, through much of the slab of Ag₃PS₄, some distances between neighbours have changed by about 0.4 Å beyond any strain, so it may no longer have the structure that is named."]}, "run_times": ["structure search with the learned potential PET-MAD and D3 (148 atoms): 239 s on 16 vCPUs (AMD EPYC).", "r²SCAN+rVV10 potentials and edges of a bulk crystal in our DFT code (5 atoms): 5 s on 16 vCPUs (Intel Xeon).", "HSE06 band edges of a bulk crystal in our DFT code (5 atoms): 19 s on 16 vCPUs (AMD EPYC).", "r²SCAN+rVV10 potentials and edges of a bulk crystal in our DFT code (16 atoms): 18 s on 16 vCPUs (Intel Xeon).", "HSE06 band edges of a bulk crystal in our DFT code (16 atoms): 8 s on 16 vCPUs (AMD EPYC).", "r²SCAN+rVV10 relaxation of a slab in our DFT code, 3 runs (100 to 148 atoms): 1,130 to 5,450 s each on 16 vCPUs (Intel Xeon).", "r²SCAN+rVV10 single point of a slab in our DFT code, 2 runs (100 to 148 atoms): 377 to 3,507 s each on 16 vCPUs (AMD EPYC, Intel Xeon).", "r²SCAN+rVV10 relaxation of a slab in our DFT code (48 atoms): 46 s on 16 vCPUs (Intel Xeon).", "r²SCAN+rVV10 single point of a slab in our DFT code (48 atoms): 119 s on 16 vCPUs (Intel Xeon)."]}